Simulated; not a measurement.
{"formula": "Ba2Mn3Bi2O2", "space_group": "I4/mmm", "property": "altermagnetism and spin splitting", "method": {"name": "r²SCAN", "program": "dft", "known_error": "Its classing of a given order agreed with a second analysis for all 137 antiferromagnets in our tests, so it is as sure as the calculated order and structure."}, "notes": ["These values belong to the calculated collinear order, which may well not be the real one, and another order would have others.", "The values leave out spin–orbit coupling.", "The remaining notes are on the crystal's structure and ground state.", "r²SCAN can give a metal moments that are too large, or that the real one lacks, and can choose the wrong order.", "r²SCAN's large moments on Mn made several metals' volumes over 5% too large in our tests."], "caution": "The crystal's structure or ground state is in some doubt; see the notes after the results.", "values": {"is_altermagnet": false, "largest_spin_moment_within_a_sphere_μB": 4.2}, "structure": {"cell": {"a": 4.379, "c": 21.411}, "sites": [["Ba", "4e", 0, 0, 0.42], ["Mn", "2a", 0, 0, 0], ["Mn", "4d", 0, 0.5, 0.25], ["Bi", "4e", 0, 0, 0.1678], ["O", "4c", 0, 0.5, 0]], "relaxed_in": "r²SCAN", "starting_structure": "a guess, made by putting other elements into a known structure and scaling its cell"}, "ground_state": {"method": "r²SCAN", "program": "dft", "energy_above_hull_meV_per_atom": 34, "magnetic_order": "antiferromagnetic"}, "notes_on_the_results": {"notes": ["In the calculated order, spins are opposed in all of the Mn2–Mn2 pairs at 3.10 Å and in none of the Mn1–Mn1 pairs at 4.38 Å. An element's sites are numbered as they come in the structure. The real crystal's pattern can be another.", "It isn't an altermagnet, since a translation takes one spin's atoms to the other's, which makes the two spins' bands the same at every k-point. None of the orders that were searched is one.", "The remaining notes are on the crystal's structure and ground state.", "The ground state's bands, in r²SCAN, touch or overlap only slightly, and that functional can close a real gap."]}}